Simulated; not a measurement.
{"subject": "Diffusion of the N interstitial along the (10-13) twin boundary of TaN (WC type)", "series": ["Interstitials diffusing along the (10-13) twin boundary of TaN (WC type), in which the moving element changes", "Diffusion of the N interstitial along grain boundaries of TaN (WC type), in which the boundary changes"], "method": "Plane-wave PAW r²SCAN, at a cutoff of 510 eV, with no spin–orbit coupling, zero-point energy, tunnelling or entropy. The periodic cell has 168 sites and one defect, 8.8 Å from its images. Its size is fixed, as are the atoms at its second boundary, 12.9 Å away. The perfect crystal's cell has 128 sites, and meshes that are about as dense. The perfect crystal's lowest form was also relaxed in r²SCAN in a cell of 432 sites. That changes its lowest energy by -0.12 eV in r²SCAN, and the segregation energies count from there. PBEsol and RPBE take r²SCAN's change. The perfect crystal's barriers are still the smaller cell's. A learned potential proposed the defect's forms and the hops between them, some of several atoms at once, within about 4.5 Å of the boundary. An optimiser of ours then relaxed on r²SCAN's forces the forms that might be lowest, and the forms and saddles of the lowest routes, aiming at 0.03 eV/Å, on 6 k-points and with a Gaussian smearing of 0.25 eV. Those runs had no spin. Hops in which atoms pass from site to site in a ring round the cell were left out. Each relaxed hop was traced from end to end, in steps that move no atom by more than about 1 Å, so a short one may have no points but its ends and its top. No frequencies were calculated. Each energy is a single point on 30 k-points, with a search for lower electronic states, extrapolated from a smearing of 0.15 eV. There the program solves a few k-points and interpolates to the rest, and the search's trials take a coarser mesh. The other methods are such single points on r²SCAN's deciding structures, on 30 k-points, scaled to their own volume of TaN: PBEsol (480 eV, lengths × 0.9954) and RPBE (480 eV, lengths × 1.0098). Lengths, charges and moments are r²SCAN's. A route is a chain of hops that carries the defect on without end, at least partly along the named direction, and its migration barrier is its highest point over that defect's lowest form. Of the host's atoms only N was sent from site to site, so forms and routes with antisites weren't sought, though any that turned up count. They could raise or lower the barrier. The clean boundary has the crystal's composition, and a strongly bound defect may mean that a real one doesn't. Each migration barrier counts from the lowest state in its own cell, so where the boundary binds the mover it can have a higher one than the crystal and still carry more.", "known_errors": "In random cases without a gap, a second search, twice as hard and on another potential, changed the easiest direction's value by 0.03 eV on average (2% of the mean value), and by over 0.1 eV in 4 of 32, and the other direction's by 0.02 eV on average (1% of the mean value), and by over 0.1 eV in 3 of 32. In tests, mostly of metals' grain boundaries, a new search in a cell of about twice the area changed the easiest direction's value by 0.15 eV on average (8% of the mean value), and by over 0.1 eV in 7 of 12, and the other direction's by 0.13 eV on average (6% of the mean value), and by over 0.1 eV in 3 of 11. One ordered boundary or interface at 0 K isn't a real one, which is more disordered and has many routes. ", "lab_check": "Too few measurements could be compared to pass or fail our migration barriers in conducting compounds. The mean error of r²SCAN was 1.56 eV for 3 loosely measured activation energies of guests in films of TiN (205% of their size, with all of ours too high). Such measurements disagree widely, and a film may have open gaps between its grains.", "clean_boundary": {"method": "r²SCAN", "crystal": "WC type", "disorientation_deg": 71.8, "energy_J_m2": 2.235, "excess_volume_A": 0.31, "roomiest_hole_radius_A": 2.03, "roomiest_hole_radius_in_the_bulk_A": 1.84, "repeat_in_coincidence_cells": 1, "found_by": "A search of 2,001 trials on interatomic potentials, ranked by the learned PET-MAD, varied the grains' slide, the boundary's number of atoms and its repeat, at the crystal's composition. r²SCAN relaxed the lowest candidates, and this is the lowest of those that ended soundly, or the simplest that ties with it."}, "in_the_perfect_crystal": [{"defect": "the N interstitial", "searched": {"PET-MAD": {"starts": 44, "forms": 4, "paths": 220}, "r²SCAN": {"forms": 3, "paths": 1}}, "forms": [{"form": "A", "N_atom_farthest_off_a_site": {"neighbours_A": {"Ta": [1.83, 1.83, 1.83]}, "next_atom_beyond_those_A": 2.38, "Voronoi_volume_A3": 8.2, "from_the_nearest_N_site_A": 2.23, "Bader_charge_e": -1.38}, "host_atoms_well_off_their_sites": 1, "over_the_lowest_form_eV": {"r²SCAN": 0.0}}, {"form": "B", "N_atom_farthest_off_a_site": {"neighbours_A": {"N": [1.3]}, "next_atom_beyond_those_A": 1.98, "Voronoi_volume_A3": 8.3, "from_the_nearest_N_site_A": 0.65, "Bader_charge_e": -1.04}, "over_the_lowest_form_eV": {"r²SCAN": 0.39}}, {"form": "C", "N_atom_farthest_off_a_site": {"neighbours_A": {"N": [1.34]}, "next_atom_beyond_those_A": 2.03, "Voronoi_volume_A3": 8.3, "from_the_nearest_N_site_A": 0.7, "Bader_charge_e": -1.09}, "over_the_lowest_form_eV": {"r²SCAN": 1.2}}], "main_hops": [{"hop": 1, "between_forms": ["A", "C"], "atoms_that_move_A": [["N", 1.78]], "N_at_the_top": {"neighbours_A": {"N": [1.72], "Ta": [1.9, 1.98]}, "next_atom_beyond_those_A": 2.19, "Voronoi_volume_A3": 8.3, "Bader_charge_e": -1.24}, "top_over_its_two_ends_eV": {"r²SCAN": [2.7, 1.5]}, "top_over_the_lowest_form_eV": {"r²SCAN": 2.7}}], "lowest_route_in_any_direction": {"hops_in_a_repeat": 2, "repeat_A": 2.88, "highest_hop": 1, "migration_barrier_eV": {"r²SCAN": 2.7, "PBEsol": 2.22, "RPBE": 2.42}}}], "at_the_boundary": [{"defect": "the N interstitial", "searched": {"PET-MAD": {"starts": 185, "forms": 68, "paths": 528}, "r²SCAN": {"forms": 17, "paths": 15, "further_tops_looked_at": 22}}, "forms": [{"form": "A", "N_atom_farthest_off_a_site": {"height_A": 0.24, "neighbours_A": {"Ta": [1.97, 1.98, 1.98, 1.99], "N": [2.24, 2.43]}, "next_atom_beyond_those_A": 2.99, "Voronoi_volume_A3": 10.3, "from_the_nearest_N_site_A": 1.98, "Bader_charge_e": -1.56}, "host_atoms_well_off_their_sites": 1, "over_the_lowest_form_eV": {"r²SCAN": 0.0}}, {"form": "B", "N_atom_farthest_off_a_site": {"height_A": 0.2, "neighbours_A": {"N": [1.49]}, "next_atom_beyond_those_A": 2.04, "Voronoi_volume_A3": 9.8, "from_the_nearest_N_site_A": 1.51, "Bader_charge_e": -1.19}, "host_atoms_well_off_their_sites": 1, "over_the_lowest_form_eV": {"r²SCAN": 0.62}}, {"form": "C", "N_atom_farthest_off_a_site": {"height_A": 0.23, "neighbours_A": {"Ta": [1.98, 1.98, 1.99, 1.99], "N": [2.24, 2.45]}, "next_atom_beyond_those_A": 2.93, "Voronoi_volume_A3": 10.2, "from_the_nearest_N_site_A": 1.96, "Bader_charge_e": -1.56}, "host_atoms_well_off_their_sites": 2, "over_the_lowest_form_eV": {"r²SCAN": 0.63}}, {"form": "D", "N_atom_farthest_off_a_site": {"height_A": 0.03, "neighbours_A": {"Ta": [1.89, 2.11, 2.12, 2.38, 2.4], "N": [2.38, 2.38]}, "next_atom_beyond_those_A": 2.77, "Voronoi_volume_A3": 10.0, "from_the_nearest_N_site_A": 2.25, "Bader_charge_e": -1.59}, "host_atoms_well_off_their_sites": 1, "over_the_lowest_form_eV": {"r²SCAN": 0.89}}, {"form": "E", "N_atom_farthest_off_a_site": {"height_A": 0.01, "neighbours_A": {"Ta": [1.95, 1.99, 2.08, 2.1]}, "next_atom_beyond_those_A": 2.58, "Voronoi_volume_A3": 12.4, "from_the_nearest_N_site_A": 1.71, "Bader_charge_e": -1.63}, "host_atoms_well_off_their_sites": 2, "over_the_lowest_form_eV": {"r²SCAN": 1.36}}, {"form": "F", "N_atom_farthest_off_a_site": {"height_A": 0.0, "neighbours_A": {"Ta": [1.97, 2.0, 2.07, 2.13]}, "next_atom_beyond_those_A": 2.51, "Voronoi_volume_A3": 11.7, "from_the_nearest_N_site_A": 1.73, "Bader_charge_e": -1.61}, "host_atoms_well_off_their_sites": 3, "over_the_lowest_form_eV": {"r²SCAN": 1.47}}, {"form": "G", "N_atom_farthest_off_a_site": {"height_A": 1.05, "neighbours_A": {"Ta": [1.88, 1.88, 1.96, 2.04]}, "next_atom_beyond_those_A": 2.47, "Voronoi_volume_A3": 9.1, "from_the_nearest_N_site_A": 2.15, "Bader_charge_e": -1.59}, "host_atoms_well_off_their_sites": 1, "over_the_lowest_form_eV": {"r²SCAN": 1.82}}, {"form": "H", "N_atom_farthest_off_a_site": {"height_A": 1.05, "neighbours_A": {"Ta": [1.91, 1.92, 1.96, 1.99]}, "next_atom_beyond_those_A": 2.5, "Voronoi_volume_A3": 9.3, "from_the_nearest_N_site_A": 2.11, "Bader_charge_e": -1.61}, "host_atoms_well_off_their_sites": 2, "over_the_lowest_form_eV": {"r²SCAN": 2.23}}, {"form": "I", "N_atom_farthest_off_a_site": {"height_A": 0.19, "neighbours_A": {"N": [1.36]}, "next_atom_beyond_those_A": 2.12, "Voronoi_volume_A3": 9.8, "from_the_nearest_N_site_A": 0.76, "Bader_charge_e": -0.92}, "over_the_lowest_form_eV": {"r²SCAN": 2.91}}, {"form": "J", "N_atom_farthest_off_a_site": {"height_A": 0.95, "neighbours_A": {"Ta": [1.9, 1.9, 1.94]}, "next_atom_beyond_those_A": 2.33, "Voronoi_volume_A3": 9.8, "from_the_nearest_N_site_A": 1.97, "Bader_charge_e": -1.39}, "host_atoms_well_off_their_sites": 1, "over_the_lowest_form_eV": {"r²SCAN": 3.0}}], "main_hops": [{"hop": 1, "between_forms": ["D", "A"], "atoms_that_move_A": [["N", 1.52]], "N_at_the_top": {"height_A": 0.18, "neighbours_A": {"Ta": [1.88, 1.99]}, "next_atom_beyond_those_A": 2.27, "Voronoi_volume_A3": 10.6, "Bader_charge_e": -1.51}, "top_over_its_two_ends_eV": {"r²SCAN": [0.17, 1.06]}, "top_over_the_lowest_form_eV": {"r²SCAN": 1.06}}, {"hop": 2, "between_forms": ["A", "G"], "atoms_that_move_A": [["N", 1.51]], "N_at_the_top": {"height_A": 0.8, "neighbours_A": {"Ta": [1.86, 1.86, 1.92]}, "next_atom_beyond_those_A": 2.41, "Voronoi_volume_A3": 9.7, "Bader_charge_e": -1.57, "moment_muB": 0.02}, "top_over_its_two_ends_eV": {"r²SCAN": [2.02, 0.2]}, "top_over_the_lowest_form_eV": {"r²SCAN": 2.02}}, {"hop": 3, "between_forms": ["I", "G"], "atoms_that_move_A": [["N", 1.61]], "N_at_the_top": {"height_A": 0.94, "neighbours_A": {"N": [1.75], "Ta": [1.92, 1.93, 2.02]}, "next_atom_beyond_those_A": 2.41, "Voronoi_volume_A3": 9.1, "Bader_charge_e": -1.35}, "top_over_its_two_ends_eV": {"r²SCAN": [1.12, 2.21]}, "top_over_the_lowest_form_eV": {"r²SCAN": 4.03}}, {"hop": 4, "between_forms": ["D", "J"], "atoms_that_move_A": [["N", 2.38], ["N", 1.9]], "N_at_the_top": {"height_A": 0.55, "neighbours_A": {"Ta": [1.94, 1.94, 2.07]}, "next_atom_beyond_those_A": 2.51, "Voronoi_volume_A3": 11.2, "Bader_charge_e": -1.48}, "top_over_its_two_ends_eV": {"r²SCAN": [3.29, 1.19]}, "top_over_the_lowest_form_eV": {"r²SCAN": 4.19}}, {"hop": 5, "between_forms": ["I", "J"], "atoms_that_move_A": [["N", 1.54]], "N_at_the_top": {"height_A": 0.22, "neighbours_A": {"N": [1.9], "Ta": [1.98, 1.99]}, "next_atom_beyond_those_A": 2.31, "Voronoi_volume_A3": 10.2, "Bader_charge_e": -1.28}, "top_over_its_two_ends_eV": {"r²SCAN": [1.32, 1.23]}, "top_over_the_lowest_form_eV": {"r²SCAN": 4.23}}], "lowest_route_along_[1-210]": {"hops_in_a_repeat": 2, "repeat_A": {"[1-210]": 2.94, "[30-3-2]": 0.0}, "highest_hop": 1, "migration_barrier_eV": {"r²SCAN": 1.06, "PBEsol": 1.13, "RPBE": 1.13}}, "lowest_route_along_[30-3-2]": {"hops_in_a_repeat": 5, "repeat_A": {"[1-210]": 4.4, "[30-3-2]": 8.16}, "highest_hop": 5, "migration_barrier_eV": {"r²SCAN": 4.23, "PBEsol": 4.33, "RPBE": 3.91}}}], "result": {"in the perfect crystal": {"migration_barrier_eV": {"r²SCAN": 2.7, "PBEsol": 2.22, "RPBE": 2.42}}, "along [1-210]": {"migration_barrier_eV": {"r²SCAN": 1.06, "PBEsol": 1.13, "RPBE": 1.13}}, "along [30-3-2]": {"migration_barrier_eV": {"r²SCAN": 4.23, "PBEsol": 4.33, "RPBE": 3.91}}, "segregation_energy_eV_negative_if_bound": {"r²SCAN": -4.4, "PBEsol": -4.42, "RPBE": -4.09}, "easiest_top_over_the_lowest_state_in_the_perfect_crystal_eV": {"r²SCAN": -3.34, "PBEsol": -3.29, "RPBE": -2.96}, "easiest_direction_less_the_perfect_crystal_eV": {"r²SCAN": -1.64, "PBEsol": -1.09, "RPBE": -1.29}, "agreement": "The methods agree on the sign. In r²SCAN, PBEsol and RPBE the migration barrier is lower along the boundary. They span 0.55 eV, or 34% of the largest.", "with_the_segregation_energy_counted": {"about": "That difference plus the segregation energy is the change in the activation energy of the flux that this defect carries, while it's dilute and in equilibrium with the perfect crystal. A strongly bound one soon fills its sites, and then gains less. Another defect may carry more.", "easiest_direction_less_the_perfect_crystal_eV": {"r²SCAN": -6.03, "PBEsol": -5.51, "RPBE": -5.38}, "agreement": "The methods agree on the sign. In r²SCAN, PBEsol and RPBE that flux has a lower activation energy along the boundary. They span 0.65 eV, or 11% of the largest."}, "log10_rates": {"about": "The common logarithm of (kT/h) exp(−E/kT), per second, with that migration barrier as E. The prefactor is assumed, and entropies and correlation are left out, so it may be off by a few powers of ten. It's for a defect that is already there.", "at_100_C": {"easiest direction": {"r²SCAN": -1.4, "PBEsol": -2.4, "RPBE": -2.4, "spread": 1.0}, "perfect crystal": {"r²SCAN": -23.6, "PBEsol": -17.1, "RPBE": -19.8, "spread": 6.5}}, "at_400_C": {"easiest direction": {"r²SCAN": 5.2, "PBEsol": 4.7, "RPBE": 4.7, "spread": 0.5}, "perfect crystal": {"r²SCAN": -7.1, "PBEsol": -3.5, "RPBE": -5.0, "spread": 3.6}}}}, "structures": {"of": "the N interstitial, at the boundary, relaxed in r²SCAN", "cell_A": [[8.8095, 0.0, 0.0], [4.4048, 8.1564, 0.0], [0.0, 0.0, 25.8079]], "boundary_at_z_A": 12.9, "symbols": "Ta Ta Ta Ta Ta Ta Ta Ta Ta Ta Ta Ta N N N N N N N N N N N N Ta Ta Ta Ta Ta Ta Ta Ta Ta Ta Ta Ta Ta Ta Ta Ta Ta Ta Ta Ta Ta Ta Ta Ta Ta Ta Ta Ta Ta Ta Ta Ta Ta Ta Ta Ta Ta Ta Ta Ta Ta Ta Ta Ta Ta Ta Ta Ta Ta Ta Ta Ta Ta Ta Ta Ta Ta Ta Ta Ta Ta Ta Ta Ta Ta Ta Ta Ta Ta Ta Ta Ta N N N N N N N N N N N N N N N N N N N N N N N N N N N N N N N N N N N N N N N N N N N N N N N N N N N N N N N N N N N N N N N N N N N N N N N N N", "lowest_form_A": [[2.94, 3.13, 0.38], [1.47, 5.54, 1.38], [2.94, 0.81, 24.15], [2.94, 6.53, 25.02], [5.87, 3.13, 0.38], [4.4, 5.54, 1.38], [5.87, 0.81, 24.15], [5.87, 6.53, 25.02], [8.81, 3.13, 0.38], [7.34, 5.54, 1.38], [8.81, 0.81, 24.15], [8.81, 6.53, 25.02], [1.47, 7.65, 0.39], [1.47, 2.01, 1.63], [2.94, 4.47, 24.13], [1.47, 2.12, 24.96], [4.4, 7.65, 0.39], [4.4, 2.01, 1.63], [5.87, 4.47, 24.13], [4.4, 2.12, 24.96], [7.34, 7.65, 0.39], [7.34, 2.01, 1.63], [8.81, 4.47, 24.13], [7.34, 2.12, 24.96], [2.94, 8.02, 2.06], [2.94, 2.2, 3.13], [1.47, 4.58, 4.0], [2.94, 6.98, 4.85], [2.94, 1.16, 5.78], [1.47, 3.55, 6.65], [2.94, 5.93, 7.56], [2.94, 0.12, 8.47], [1.47, 2.49, 9.25], [2.93, 4.84, 10.24], [1.47, 7.29, 11.21], [1.47, 1.66, 11.94], [1.47, 5.18, 13.44], [2.96, 2.69, 14.33], [1.47, 0.18, 14.99], [1.47, 6.0, 16.12], [2.94, 3.6, 16.98], [1.47, 1.19, 17.8], [1.47, 6.99, 18.76], [2.94, 4.59, 19.64], [1.47, 2.2, 20.52], [1.47, 7.98, 21.44], [2.94, 5.59, 22.32], [1.47, 3.24, 23.2], [5.87, 8.02, 2.06], [5.87, 2.2, 3.13], [4.4, 4.58, 4.01], [5.87, 6.97, 4.85], [5.87, 1.16, 5.79], [4.41, 3.55, 6.68], [5.87, 5.92, 7.58], [5.87, 0.14, 8.49], [4.41, 2.51, 9.36], [5.87, 4.85, 10.28], [4.4, 7.29, 11.2], [4.41, 1.58, 12.09], [4.41, 5.1, 13.35], [5.87, 2.68, 14.28], [4.4, 0.18, 15.0], [4.41, 5.98, 16.09], [5.87, 3.59, 16.96], [4.41, 1.19, 17.8], [4.41, 6.99, 18.75], [5.87, 4.59, 19.64], [4.4, 2.2, 20.52], [4.41, 7.98, 21.44], [5.87, 5.59, 22.32], [4.4, 3.24, 23.2], [8.81, 8.02, 2.06], [8.81, 2.2, 3.13], [7.34, 4.58, 4.01], [8.81, 6.98, 4.85], [8.81, 1.16, 5.78], [7.34, 3.55, 6.68], [8.81, 5.93, 7.56], [8.8, 0.12, 8.47], [7.34, 2.51, 9.36], [8.81, 4.84, 10.24], [7.35, 7.29, 11.2], [7.34, 1.58, 12.09], [7.34, 5.1, 13.35], [8.79, 2.69, 14.33], [7.34, 0.18, 15.0], [7.34, 5.98, 16.09], [8.81, 3.6, 16.98], [7.34, 1.19, 17.8], [7.34, 6.99, 18.75], [8.81, 4.59, 19.64], [7.34, 2.2, 20.52], [7.34, 7.98, 21.44], [8.81, 5.59, 22.32], [7.34, 3.24, 23.2], [2.94, 4.26, 2.39], [1.47, 6.72, 3.2], [1.47, 0.88, 4.13], [2.94, 3.27, 5.05], [1.47, 5.67, 5.91], [2.93, 8.02, 6.82], [2.95, 2.23, 7.68], [1.47, 4.63, 8.56], [2.94, 6.99, 9.53], [2.93, 1.23, 10.4], [1.47, 3.54, 10.94], [2.93, 5.96, 12.05], [2.93, 0.6, 13.32], [2.96, 6.23, 14.58], [1.47, 3.97, 15.45], [2.94, 1.48, 16.15], [2.94, 7.29, 17.1], [1.47, 4.9, 18.03], [2.94, 2.48, 18.88], [1.47, 0.12, 19.78], [1.47, 5.89, 20.67], [2.94, 3.49, 21.54], [1.47, 1.11, 22.47], [1.47, 6.86, 23.38], [5.87, 4.26, 2.39], [4.4, 6.71, 3.2], [4.41, 0.89, 4.13], [5.87, 3.27, 5.05], [4.4, 5.67, 5.92], [5.87, 8.01, 6.82], [5.87, 2.23, 7.71], [4.41, 4.62, 8.6], [5.87, 6.99, 9.53], [5.87, 1.24, 10.44], [4.39, 3.59, 11.18], [5.87, 5.99, 12.05], [5.87, 0.52, 13.3], [5.87, 6.2, 14.55], [4.41, 3.92, 15.35], [5.87, 1.47, 16.13], [5.87, 7.29, 17.08], [4.41, 4.9, 18.01], [5.87, 2.48, 18.87], [4.4, 0.12, 19.78], [4.41, 5.89, 20.67], [5.87, 3.49, 21.54], [4.4, 1.11, 22.47], [4.41, 6.86, 23.38], [8.81, 4.26, 2.39], [7.34, 6.71, 3.2], [7.34, 0.89, 4.13], [8.8, 3.27, 5.05], [7.34, 5.67, 5.92], [8.81, 8.02, 6.82], [8.8, 2.23, 7.68], [7.34, 4.62, 8.6], [8.81, 6.99, 9.53], [8.81, 1.23, 10.4], [7.36, 3.59, 11.18], [8.82, 5.96, 12.05], [8.82, 0.6, 13.32], [8.79, 6.23, 14.58], [7.34, 3.92, 15.35], [8.81, 1.48, 16.15], [8.8, 7.29, 17.1], [7.34, 4.9, 18.01], [8.81, 2.48, 18.88], [7.34, 0.12, 19.78], [7.34, 5.89, 20.67], [8.81, 3.49, 21.55], [7.34, 1.11, 22.47], [7.34, 6.86, 23.38], [1.47, 3.21, 13.15]], "top_of_the_easiest_route_A": [[2.94, 3.13, 0.38], [1.47, 5.54, 1.38], [2.94, 0.81, 24.15], [2.94, 6.53, 25.02], [5.87, 3.13, 0.38], [4.4, 5.54, 1.38], [5.87, 0.81, 24.15], [5.87, 6.53, 25.02], [8.81, 3.13, 0.38], [7.34, 5.54, 1.38], [8.81, 0.81, 24.15], [8.81, 6.53, 25.02], [1.47, 7.65, 0.39], [1.47, 2.01, 1.63], [2.94, 4.47, 24.13], [1.47, 2.12, 24.96], [4.4, 7.65, 0.39], [4.4, 2.01, 1.63], [5.87, 4.47, 24.13], [4.4, 2.12, 24.96], [7.34, 7.65, 0.39], [7.34, 2.01, 1.63], [8.81, 4.47, 24.13], [7.34, 2.12, 24.96], [2.94, 8.04, 2.06], [2.94, 2.23, 3.14], [1.47, 4.62, 4.01], [2.93, 7.02, 4.85], [2.93, 1.22, 5.8], [1.46, 3.62, 6.67], [2.93, 6.01, 7.57], [2.93, 0.22, 8.5], [1.46, 2.6, 9.32], [2.91, 4.96, 10.23], [1.46, 7.4, 11.21], [1.46, 1.75, 12.05], [1.44, 5.27, 13.3], [3.05, 2.45, 14.47], [1.47, 0.08, 14.98], [1.48, 5.88, 16.09], [2.94, 3.52, 17.0], [1.47, 1.11, 17.81], [1.48, 6.92, 18.74], [2.94, 4.54, 19.64], [1.47, 2.15, 20.52], [1.47, 7.94, 21.44], [2.94, 5.56, 22.31], [1.47, 3.23, 23.2], [5.87, 8.04, 2.06], [5.87, 2.23, 3.14], [4.4, 4.62, 4.01], [5.87, 7.02, 4.86], [5.87, 1.22, 5.8], [4.4, 3.62, 6.69], [5.87, 6.0, 7.58], [5.87, 0.23, 8.5], [4.4, 2.62, 9.38], [5.87, 4.96, 10.26], [4.4, 7.38, 11.24], [4.43, 1.67, 12.06], [4.41, 4.92, 13.18], [5.91, 2.58, 14.31], [4.46, 0.08, 15.02], [4.41, 5.9, 16.05], [5.88, 3.52, 16.95], [4.42, 1.11, 17.82], [4.41, 6.92, 18.73], [5.88, 4.54, 19.63], [4.41, 2.15, 20.53], [4.41, 7.94, 21.43], [5.88, 5.56, 22.31], [4.41, 3.23, 23.2], [8.81, 8.04, 2.06], [8.81, 2.23, 3.14], [7.34, 4.62, 4.01], [8.81, 7.02, 4.85], [8.8, 1.22, 5.8], [7.34, 3.62, 6.69], [8.8, 6.01, 7.57], [8.8, 0.22, 8.5], [7.33, 2.62, 9.38], [8.79, 4.96, 10.24], [7.33, 7.4, 11.24], [7.37, 1.68, 12.1], [7.33, 4.98, 13.28], [8.87, 2.63, 14.31], [7.37, 0.11, 14.97], [7.34, 5.91, 16.06], [8.81, 3.52, 16.98], [7.35, 1.11, 17.8], [7.35, 6.92, 18.74], [8.81, 4.54, 19.64], [7.34, 2.15, 20.52], [7.34, 7.94, 21.44], [8.81, 5.56, 22.31], [7.34, 3.23, 23.2], [2.94, 4.28, 2.4], [1.47, 6.74, 3.2], [1.47, 0.93, 4.15], [2.94, 3.32, 5.06], [1.46, 5.73, 5.92], [2.93, 8.09, 6.83], [2.94, 2.31, 7.71], [1.46, 4.72, 8.57], [2.93, 7.1, 9.53], [2.94, 1.34, 10.44], [1.4, 3.69, 11.01], [2.93, 6.08, 12.01], [2.96, 0.59, 13.26], [2.94, 6.12, 14.53], [1.45, 3.8, 15.47], [2.93, 1.35, 16.25], [2.95, 7.2, 17.08], [1.47, 4.82, 18.02], [2.94, 2.42, 18.89], [1.47, 0.06, 19.78], [1.47, 5.85, 20.67], [2.94, 3.46, 21.55], [1.47, 1.08, 22.47], [1.47, 6.85, 23.38], [5.87, 4.28, 2.4], [4.4, 6.74, 3.2], [4.4, 0.93, 4.15], [5.87, 3.32, 5.06], [4.4, 5.73, 5.92], [5.87, 8.09, 6.84], [5.87, 2.31, 7.73], [4.4, 4.71, 8.6], [5.86, 7.1, 9.55], [5.87, 1.34, 10.46], [4.39, 3.74, 11.22], [5.85, 6.03, 12.06], [5.9, 0.52, 13.29], [5.87, 6.1, 14.53], [4.42, 3.83, 15.35], [5.9, 1.38, 16.16], [5.87, 7.2, 17.07], [4.42, 4.83, 18.0], [5.88, 2.42, 18.87], [4.41, 0.06, 19.78], [4.41, 5.85, 20.66], [5.88, 3.46, 21.54], [4.41, 1.08, 22.47], [4.41, 6.85, 23.38], [8.81, 4.28, 2.4], [7.34, 6.74, 3.2], [7.34, 0.93, 4.15], [8.8, 3.32, 5.06], [7.34, 5.73, 5.92], [8.8, 8.09, 6.84], [8.8, 2.31, 7.71], [7.33, 4.71, 8.6], [8.8, 7.1, 9.54], [8.82, 1.33, 10.46], [7.34, 3.74, 11.21], [8.79, 6.07, 12.04], [8.84, 0.53, 13.29], [8.8, 6.13, 14.57], [7.36, 3.85, 15.32], [8.81, 1.4, 16.14], [8.82, 7.2, 17.09], [7.34, 4.83, 18.0], [8.81, 2.42, 18.88], [7.35, 0.06, 19.77], [7.34, 5.85, 20.66], [8.81, 3.46, 21.54], [7.34, 1.08, 22.47], [7.34, 6.85, 23.38], [2.41, 3.54, 13.08]]}, "run_times": ["search for forms and paths on the learned potential PET-MAD, 2 runs (169 atoms): 62 to 8,225 s each on 16 vCPUs (AMD EPYC, AMD EPYC 9755).", "r²SCAN relaxations of forms, paths and saddles in the DFT code, in which at least one calculation stopped for want of memory, 22 runs: 335 to 1,805 s each on 8 vCPUs (AMD EPYC, Intel Xeon).", "r²SCAN relaxations of forms, paths and saddles in the DFT code, 22 runs (169 atoms): 441 to 7,600 s each on 16 vCPUs (AMD EPYC, Intel Xeon).", "search for forms and paths on the learned potential PET-MAD, 19 runs (129 to 169 atoms): 2 to 1,973 s each on 8 vCPUs (AMD EPYC, AMD EPYC 9755, Intel Xeon).", "r²SCAN relaxations of forms, paths and saddles in the DFT code, 22 runs (169 atoms): 15 to 125 s each on one H100.", "force constants on the learned potential PET-MAD, from which DFT's optimiser starts, 11 runs (169 atoms): 33 to 85 s each on 8 vCPUs (AMD EPYC, AMD EPYC 9755, Intel Xeon).", "r²SCAN single point, with a search for lower electronic states, in the DFT code, 6 runs (128 to 169 atoms): 491 to 4,165 s each on 16 vCPUs (AMD EPYC, Intel Xeon).", "r²SCAN single point, with a search for lower electronic states, in the DFT code, 18 runs (129 to 433 atoms): 38 to 126 s each on one H100.", "PBEsol stresses of the perfect crystal, for its lattice, in the DFT code (2 atoms): 7 s on 16 vCPUs (AMD EPYC).", "PBEsol single point, with a search for lower electronic states, in the DFT code, 6 runs (129 to 169 atoms): 26 to 52 s each on one H100.", "RPBE stresses of the perfect crystal, for its lattice, in the DFT code (2 atoms): 10 s on 16 vCPUs (AMD EPYC).", "RPBE single point, with a search for lower electronic states, in the DFT code, 6 runs (129 to 169 atoms): 29 to 42 s each on one H100.", "PBEsol single point, with a search for lower electronic states, in the DFT code, 2 runs (128 to 168 atoms): 308 to 972 s each on 16 vCPUs (AMD EPYC).", "RPBE single point, with a search for lower electronic states, in the DFT code, 2 runs (128 to 168 atoms): 261 to 596 s each on 16 vCPUs (AMD EPYC, AMD EPYC 9R45).", "r²SCAN relaxations of forms, paths and saddles in the DFT code, 4 runs (129 atoms): 2,512 to 3,908 s each on 8 vCPUs (Intel Xeon).", "r²SCAN relaxation (129 atoms): 339 s on 8 vCPUs (AMD EPYC).", "r²SCAN relaxation (433 atoms): 31 s on one H100."]}